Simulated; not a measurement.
{"formula": "Fr3AuS2", "space_group": "R-3c", "property": "effective masses", "method": {"name": "r²SCAN+rVV10 without spin–orbit coupling or phonons, as the bare bands' conductivity masses, averaged over each edge's carriers at 300 K", "program": "The DFT code and BoltzTraP2 26.3.1", "known_error": "In our tests against HSE06 with spin–orbit coupling, r²SCAN's mean masses were 8% off for the electrons of 12 semiconductors and 13% off for the holes of nine, which were mostly too light."}, "notes": ["A carrier's mass is the harmonic mean over directions.", "The distance to the next band is the least at one k-point, among the states within 0.1 eV of the edge.", "Spin–orbit coupling on its heavy atoms can change the masses markedly.", "Spin–orbit coupling splits a degenerate valence top, and can make the holes' density-of-states mass lighter.", "The remaining notes are on the crystal's structure and ground state.", "Nearly all the compounds of Fr from which the hull is built are copies of like elements' compounds, so a missing competing phase is likelier than usual.", "The gap in r²SCAN+rVV10 is typically 20 to 30% too narrow, by our tests."], "structure": {"cell": {"a": 9.568, "c": 18.695}, "sites": [["Fr", "18e", 0.2817, 0, 0.25], ["Au", "6b", 0, 0, 0], ["S", "12c", 0, 0, 0.1239]], "relaxed_in": "r²SCAN+rVV10", "starting_structure": "a guess, made by putting other elements into another crystal's structure, with its cell estimated from like compounds, by learned potentials and a fit to DFT's volumes"}, "values": {"electron_mass_mₑ": 0.44, "electron_masses_by_direction_mₑ": {"in the ab plane": 0.56, "along c": 0.3}, "electron_density_of_states_mass_mₑ": 0.45, "effective_density_of_conduction_states_at_300_K_per_cm3": 7.5e+18, "conduction_bottom_at": "Γ", "distance_to_the_next_conduction_band_eV": 1.04, "hole_mass_mₑ": 2.1, "hole_masses_by_direction_mₑ": {"in the ab plane": 2.1, "along c": 2.0}, "hole_density_of_states_mass_mₑ": 3.0, "effective_density_of_valence_states_at_300_K_per_cm3": 1.3e+20, "valence_top_at": "Γ", "distance_to_the_next_valence_band_eV": 0.0}, "ground_state": {"method": "r²SCAN+rVV10", "program": "dft", "energy_above_hull_meV_per_atom": 0, "magnetic_order": "none"}, "notes_on_the_results": {"notes": ["Two bands meet at the valence top, to within 5 meV."]}, "run_times": {"this_property": ["r²SCAN+rVV10 single point with band energies (12 atoms, 3×3×3 k-mesh, bands at 19 k-points): 71 s on 4 vCPUs (Intel Xeon).", "r²SCAN+rVV10 single point with band energies, 5 runs (12 atoms, 3×3×3 k-mesh): from 23 s (bands at 41 k-points) to 98 s (bands at 320 k-points) on 16 vCPUs (Intel Xeon), summing to 4.9 min.", "BoltzTraP2, band interpolation and Boltzmann transport (12 atoms, 5 bands, 255 irreducible k-points): 6 s on 4 vCPUs (AMD EPYC).", "Together these used 83 vCPU-minutes."]}}